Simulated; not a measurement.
{"property": "how strain changes a point defect's energies", "host": "wurtzite GaN", "formula": "GaN", "defect": "Fe on a site of Ga", "symbol": "Fe_Ga", "method": "Plane-wave PAW DFT, in a supercell of 300 sites with one k-point at Γ, Gaussian smearing of 0.01 eV and no symmetry, at 0 K and without vibrations, dispersion or spin–orbit coupling. Each charge starts from its own lowest site, structure and spin, which a search of many sites, rebonded shapes and random moves had found in r²SCAN and HSE06, without strain and with an older build. HSE06 relaxed the atoms to 0.005 eV/Å without strain, and to 0.01 at each strain of the series. DD-r²SCAN, r²SCAN and HSEsol each moved the atoms again, without strain. Each method has its own lattice and elastic constants, and its cutoff's middle is 510 eV in HSE06, 570 eV in DD-r²SCAN, 570 eV in r²SCAN and 570 eV in HSEsol. DD-r²SCAN is a dielectric-dependent global hybrid on r²SCAN, whose 18.4% of exact exchange is the inverse of r²SCAN's optical permittivity. G₀W₀ gives only the slope of the host's gap, on r²SCAN's orbitals and lattice and among 6×6×2 k-points, and warned that its gap or screening isn't converged. Each relaxed cell was searched for lower electronic states, with an open shell's net spin held. A strained one starts from the unstrained structure and magnetic order, so another form may come lower under strain. Dipoles come from the stress less the perfect supercell's, averaged over the defect's own symmetry. Charged formation energies have Kumagai and Oba's correction, with r²SCAN's static permittivity and its slope in the strain. Their dipoles take the band edge's own slope, in place of the program's estimated offset.", "known_error": "Against measurements, and as a share of their mean size, HSE06 missed the volumes of 12 dopants in Si, Ge, GaAs and diamond by 20% on average, the pressure shifts of 16 levels in Si, Ge, GaAs and InP by 19%, and the traceless dipoles of 6 defects in Si and diamond by 26%, with every clear sign right. Most of those levels' shifts are largely the band's own. No other host was checked, and so no oxide or nitride.", "definitions": "Strain and stress are positive in tension. The conventional cell's a lies along x and its b in the plane of x and y, and tensors are listed as xx, yy, zz, yz, xz and xy. The elastic dipole is minus the formation energy's slope in the strain, with the atoms' chemical potentials fixed. The relaxation volume is that energy's slope in the pressure, where 1 Å³ is 6.24 meV/GPa. It's the crystal's change of volume at a fixed number of sites. An atom's listed neighbours are only its nearest, and may leave out bonds that are over about a tenth longer. A charged defect's values depend on where its electrons go, and have the Fermi level tied to the valence band's top unless they name the conduction band. Where a strain splits either edge, dipoles and slopes take its mean, while the series takes the highest valence state and the lowest conduction one. Under biaxial strain the crystal is a film on the named plane with a free face, and under uniaxial stress a bar along the named direction with free sides, both by linear elasticity. Slopes are for the printed orientation under each equivalent plane or direction. The series takes at each sign the one that lowers the energy most, as if the defect could turn. Each charge is oriented and turned by itself, so the difference of two charges' printed slopes needn't be a level's. The values hold only for the printed form and its copies under the host's symmetry. Any form on an unlike site or along an unlike bond (basal instead of along c, or the reverse) wasn't strained, though it can lie close in energy and have slopes of the other sign.", "notes": ["r²SCAN has no value for the charge -1, since a carrier spread over the supercell."], "host_crystal": {"space_group": "P6_3mc", "a_b_c_Å": {"HSE06": [3.185, 3.185, 5.178], "DD-r²SCAN": [3.171, 3.171, 5.157], "r²SCAN": [3.184, 3.184, 5.184], "HSEsol": [3.162, 3.162, 5.143]}, "volume_per_atom_Å3": {"HSE06": 11.37, "DD-r²SCAN": 11.23, "r²SCAN": 11.38, "HSEsol": 11.13}, "bulk_modulus_GPa": {"HSE06": 199, "DD-r²SCAN": 209, "r²SCAN": 196, "HSEsol": 210}, "elastic_constants_in_HSE06_GPa": {"C11": 368, "C12": 134, "C13": 96, "C33": 402, "C44": 101, "C66": 117}, "band_gap_eV": {"HSE06": 3.22, "DD-r²SCAN": 3.81, "r²SCAN": 2.37, "HSEsol": 3.33}, "gap_under_pressure_meV_per_GPa": {"HSE06": 38.6, "DD-r²SCAN": 37.6, "r²SCAN": 35.7, "HSEsol": 36.7, "G₀W₀": 46.2}, "dipole_to_add_per_unit_charge_for_the_conduction_band_in_HSE06_eV": [5.9, 5.9, 11.2, 0.0, 0.0, 0.0]}, "states": [{"charge": 0, "net_spin_μB": 5, "structure_in_HSE06": {"point_group_within_0.04_Å": "3m", "in_words": "One Fe has 4 N at 1.96 to 1.97 Å, and lies on a site of Ga, which in the perfect crystal has 4 neighbours at a mean 1.95 Å. The largest moments, in μB, are 4.05 on Fe, 0.16 on N, 0.16 on N and 0.16 on N.", "nearest_atoms_Å": ["Fe 0.00 0.00 0.00", "N 1.61 -0.93 -0.64", "N 0.00 1.86 -0.64", "N -1.61 -0.93 -0.64", "N 0.00 0.00 1.97"]}, "Bader_charges_and_volumes_in_HSE06": "Fe +1.61 e and 9.5 Å³; the perfect host's Ga +1.69 e and 9.1 Å³; the perfect host's N -1.69 e and 13.7 Å³", "elastic_dipole_eV": {"HSE06": [1.3, 1.3, 0.9, 0.0, 0.0, 0.0], "DD-r²SCAN": [1.6, 1.6, 1.1, 0.0, 0.0, 0.0], "r²SCAN": [1.2, 1.2, 0.9, 0.0, 0.0, 0.0], "HSEsol": [1.3, 1.3, 0.9, 0.0, 0.0, 0.0]}, "relaxation_volume_Å3": {"HSE06": 1.0, "DD-r²SCAN": 1.1, "r²SCAN": 0.9, "HSEsol": 0.9}, "slopes_of_the_formation_energy": {"meV_per_%_of_biaxial_strain": {"(0 0 1)": {"HSE06": -22, "DD-r²SCAN": -27, "r²SCAN": -19, "HSEsol": -22}}, "meV_per_%_of_strain_under_uniaxial_stress": {"[1 0 0], [1 1 0], [0 1 0]": {"HSE06": -8, "DD-r²SCAN": -9, "r²SCAN": -7, "HSEsol": -7}}}}, {"charge": -1, "net_spin_μB": 4, "structure_in_HSE06": {"point_group_within_0.04_Å": "m", "in_words": "One Fe has 4 N at 2.04 to 2.06 Å, and lies on a site of Ga, which in the perfect crystal has 4 neighbours at a mean 1.95 Å. The largest moments, in μB, are 3.54 on Fe.", "nearest_atoms_Å": ["Fe 0.00 0.00 0.00", "N 1.67 -0.96 -0.64", "N -1.68 -0.95 -0.66", "N -0.02 1.93 -0.66", "N 0.01 0.00 2.06"]}, "Bader_charges_and_volumes_in_HSE06": "Fe +1.24 e and 10.9 Å³", "elastic_dipole_eV": {"HSE06": [3.5, 2.9, 5.4, -0.2, 0.4, -0.5], "DD-r²SCAN": [3.7, 3.1, 5.7, -0.3, 0.4, -0.6], "HSEsol": [3.2, 2.6, 5.4, -0.2, 0.4, -0.5]}, "relaxation_volume_Å3": {"HSE06": 3.2, "DD-r²SCAN": 3.2, "HSEsol": 2.8}, "relaxation_volume_with_the_Fermi_level_at_the_conduction_band_Å3": {"HSE06": -3.0, "DD-r²SCAN": -2.8, "HSEsol": -3.0}, "slopes_of_the_formation_energy": {"meV_per_%_of_biaxial_strain": {"(0 0 1)": {"HSE06": -37, "DD-r²SCAN": -40, "HSEsol": -31}}, "meV_per_%_of_strain_under_uniaxial_stress": {"[1 0 0], [0 1 0]": {"HSE06": -17, "DD-r²SCAN": -18, "HSEsol": -15}, "[1 1 0]": {"HSE06": -5, "DD-r²SCAN": -5, "HSEsol": -2}}}}], "levels": [{"transition": "(0/-1)", "above_the_valence_band_eV": {"HSE06": 2.74, "DD-r²SCAN": 3.12, "HSEsol": 2.8}, "growth_of_its_distance_from_the_valence_band_meV_per_GPa": {"HSE06": 14, "DD-r²SCAN": 13, "HSEsol": 12}, "growth_of_its_distance_from_the_conduction_band_meV_per_GPa": {"HSE06": 25, "DD-r²SCAN": 25, "HSEsol": 25}}], "agreement_of_the_methods": "Each of the defect's volumes and slopes has 3 to 4 methods. Of the 9 that aren't close to zero, they agree on every sign, and their range is a median 19% of the largest size. They agree on the order of the charges' volumes.", "series_in_HSE06": {"hydrostatic_pressure": {"volume_change_%": [-1.5, 0.0, 1.5], "pressure_GPa": [3.09, 0.0, -2.88], "band_gap_eV": [3.341, 3.225, 3.11], "charge_0": {"change_in_formation_energy_meV": [18, 0, -18], "mean_distance_from_Fe_to_its_4_nearest_N_Å": [1.956, 1.966, 1.975]}, "charge_-1": {"change_in_formation_energy_meV": [58, 0, -59], "mean_distance_from_Fe_to_its_4_nearest_N_Å": [2.033, 2.045, 2.057]}, "(0/-1)_above_the_valence_band_eV": [2.776, 2.736, 2.695]}, "biaxial_strain_on_(0 0 1)": {"strain_%": [-2.0, -1.0, 0.0, 1.0, 2.0], "stress_GPa": [-9.77, -4.71, 0.0, 4.37, 8.4], "volume_change_per_unit_strain": 1.52, "band_gap_eV": [3.321, 3.282, 3.225, 3.094, 2.944], "rise_of_the_valence_top_beyond_its_mean_slope_meV": [15, 4, 0, 62, 137], "charge_0": {"change_in_formation_energy_meV": [36, 20, 0, -24, -52], "mean_distance_from_Fe_to_its_4_nearest_N_Å": [1.946, 1.956, 1.966, 1.976, 1.986]}, "charge_-1": {"change_in_formation_energy_meV": [47, 30, 0, -102, -221], "mean_distance_from_Fe_to_its_4_nearest_N_Å": [2.02, 2.032, 2.045, 2.058, 2.072]}, "(0/-1)_above_the_valence_band_eV": [2.747, 2.746, 2.736, 2.659, 2.568]}, "uniaxial_stress_along_[1 0 0]_unless_another_is_named": {"strain_%": [-1.0, 0.0, 1.0], "stress_GPa": [-3.15, 0.0, 3.02], "volume_change_per_unit_strain": 0.52, "band_gap_eV": [3.206, 3.225, 3.166], "rise_of_the_valence_top_beyond_its_mean_slope_meV": [39, 0, 36], "charge_0": {"change_in_formation_energy_meV": [6, 0, -9], "mean_distance_from_Fe_to_its_4_nearest_N_Å": [1.962, 1.966, 1.969]}, "charge_-1": {"direction": ["[1 1 0]", null, "[1 0 0]"], "change_in_formation_energy_meV": [-36, 0, -54], "mean_distance_from_Fe_to_its_4_nearest_N_Å": [2.041, 2.045, 2.05]}, "(0/-1)_above_the_valence_band_eV": [2.694, 2.736, 2.691]}}, "run_times": ["HSE06 relaxation and search for lower states of the perfect supercell, in the DFT code (300 atoms): 44 s on one H100.", "HSE06 relaxation and search for lower states, in the DFT code, 2 runs (300 atoms): 41 to 87 s each on one H200.", "HSE06 relaxations and searches for lower states under strain of the perfect supercell, in the DFT code, 4 runs (300 atoms): 83 to 145 s each on one H200.", "HSE06 relaxations and searches for lower states under strain, in the DFT code, 2 runs (300 atoms): 274 to 574 s each on one H200.", "DD-r²SCAN relaxation and search for lower states of the perfect supercell, in the DFT code (300 atoms): 58 s on one H200.", "DD-r²SCAN relaxation and search for lower states, in the DFT code, 2 runs (300 atoms): 55 to 138 s each on one H200.", "r²SCAN relaxation and search for lower states of the perfect supercell, in the DFT code (300 atoms): 103 s on 32 vCPUs (AMD EPYC).", "r²SCAN relaxation and search for lower states, in the DFT code, 2 runs (300 atoms): 159 to 636 s each on 32 vCPUs (Intel Xeon).", "HSEsol relaxation and search for lower states of the perfect supercell, in the DFT code (300 atoms): 53 s on one H200.", "HSEsol relaxation and search for lower states, in the DFT code, 2 runs (300 atoms): 55 to 112 s each on one H200."]}